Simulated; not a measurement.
{"material": "F-43m BeTe(110) on R-3m RbDyO₂(10-11)", "family": "junctions of semiconductors and insulators", "design": {"substrate": "RbDyO2", "film": "BeTe", "fit": 1}, "method": "One abrupt interface between two stoichiometric slabs in vacuum, at 0 K, with the film strained to the substrate. Indices are on the axes of each space group's standard setting. Each crystal was relaxed beforehand in r²SCAN+rVV10 in VASP. The learned potential PET-MAD ranked its faces and endings, and with D3 chose the arrangement, and but for magnetic metals and some other magnets set the film's thinning and inner displacements and each slab's far face, which DFT holds as they are. r²SCAN+rVV10 in our DFT code (PAW, 480 eV, dipole correction) relaxed up to 6 Å on each side of the interface, and the same atoms of each slab alone, for up to three pairs of endings. The values are those of the pair with the highest work of separation less the cost of its two cuts, which is the potential's less what the bare slabs gain in DFT. Band edges are those of the unstrained bulk crystals in HSE06, plus any spin–orbit shift from r²SCAN in VASP, lined up by the atoms' potentials in each slab's middle, and followed to the interface along any field there.", "check_against_measurements": {"summary": "The valence offsets were compared with published measurements on 103 pairs, whatever face was measured, and the conduction offsets on 40, many of them derived from measured gaps. They were 0.91 and 0.93 eV off (root mean square). Half of the valence offsets were within 0.38 eV, but 19 missed by over 1 eV, and the worst by 3.9 eV. Sorted afterwards, those with a face that is said to be made neutral by a partly filled plane, or with a warning of a field, did no better than predicting no change, and those with a gap of over 6 eV were about 1.2 eV off. The work and the dipole are unchecked. About a fifth of the library was added after this comparison: most of its magnets, ordered alloys and semimetals, every crystal of over 24 atoms, and those with Pr, Nd or a noble gas.", "properties": {"valence offset": {"bar": "missed, with a mean error in a change of 0.92 eV, against a bar of 0.35 and 1.76 for predicting no change", "least_change_taken_as_resolved": "0.95 eV"}, "conduction offset": {"bar": "missed, with a mean error in a change of 0.70 eV, against a bar of 0.35 and 1.42 for predicting no change", "least_change_taken_as_resolved": "0.95 eV"}}}, "known_limit": "Where our DFT code holds a lanthanide's 4f shell in the core, it uses pslibrary's PAW files with an added f projector. That projector was set by agreement with VASP, so a repeat in VASP isn't wholly independent. Our DFT code often warns that a k-mesh, which is shifted off Γ, lacks the crystal's symmetry. For 107 bulk crystals with that warning, the HSE06 gaps were within 0.1 eV of VASP's. Its effect on the slabs is untested.", "warnings": ["The 4f electrons of Dy are held in the core, as for a trivalent atom, by pslibrary's PAW files with an added f projector that was set by agreement with VASP.", "Nothing tests how far the two crystals would react in time, or whether this interface could be grown. Other faces, endings or oxygen contents can give very different values."], "caution": "Some of these results are doubtful; see the notes after them.", "substrate": {"formula": "RbDyO2", "space_group": "R-3m", "lattice_lengths_A": [3.466, 3.466, 19.428], "face": "(10-11)", "cells_in_the_ending": 2, "outer_planes_before_relaxing": "Rb, O₂ at 0.7 Å, Dy₂ at 1.5 Å, O₂ at 2.3 Å", "on_the_relaxed_bare_face": "each element's outermost atom lies at a depth of 0.0 Å for Rb, 1.3 Å for O and 2.2 Å for Dy", "hse06_gap_eV": 5.04, "r2scan_rvv10_gap_without_spin_orbit_coupling_eV": 4.04, "spin_orbit_coupling_included": true, "bare_ionisation_energy_eV": 4.0, "bare_electron_affinity_eV": -1.03}, "film": {"formula": "BeTe", "space_group": "F-43m", "lattice_lengths_A": [5.645, 5.645, 5.645], "face": "(110)", "cells_in_the_ending": 1, "outer_planes_before_relaxing": "BeTe, BeTe at 2.0 Å", "on_the_relaxed_bare_face": "each element's outermost atom lies at a depth of 0.0 Å for Te and 0.6 Å for Be", "note": "The lattice lengths are the unstrained crystal's, and the bare levels the strained film's.", "hse06_gap_eV": 2.38, "r2scan_rvv10_gap_without_spin_orbit_coupling_eV": 2.3, "spin_orbit_coupling_included": true, "bare_ionisation_energy_eV": 5.46, "bare_electron_affinity_eV": 3.08}, "fit": "2 cells of BeTe(110) on 2 of RbDyO₂(10-11), with [1-12] along [01-1-1], in 45.4 Å² and 96 atoms; the film is strained by +4.9% and −3.9% in the plane and +0.7% along its normal", "values": {"valence_offset_eV": 1.76, "conduction_offset_eV": -0.89, "work_of_separation_J_per_m2": 1.06, "shortest_distance_across_A": 1.49, "interface_dipole_eV": 3.22, "alignment": "straddling (type I), with the lower conduction edge in BeTe and the higher valence edge in BeTe"}, "standard_errors": {}, "definitions": {"valence_offset_eV": "The film's valence edge less the substrate's.", "conduction_offset_eV": "The film's conduction edge less the substrate's.", "work_of_separation_J_per_m2": "The energy to part the interface into two relaxed slabs, with the film still strained.", "shortest_distance_across_A": "The shortest distance between an atom of the substrate and one of the film.", "interface_dipole_eV": "How far joining raises the film's levels against the substrate's, from where a common vacuum level puts them."}, "search": ["the learned potential PET-MAD, with D3's dispersion, relaxed 32 placings, and has a work of separation of 1.17 J/m² for this one", "RbDyO₂(10-11) is made neutral by a partly filled outer plane, and ends, before relaxing and in 2 cells of its face, in Rb, O₂ at 0.7 Å, Dy₂ at 1.5 Å, O₂ at 2.3 Å", "BeTe ends, before relaxing and in one cell of its face, in BeTe, BeTe at 2.0 Å", "the potential has no spin, and was given Y in place of Dy"], "other_endings": [], "bonding": "shortest distance across 1.49 Å (Be–O, the film's atom first); contacts within 1.17 times their covalent radii and 0.7 Å of both atoms' shortest: Be–O 2.2 per nm² at 1.49 Å, Be–Rb 2.2 per nm² at 3.09 Å, Te–Dy 2.2 per nm² at 3.42 Å, Te–Rb 8.8 per nm² at 3.51–3.89 Å", "structure": {"cell_A": [[-1.733, 6.553, 0.0], [-6.933, 0.0, 0.0], [0.0, 0.0, 56.0]], "symbols": "Rb O O Dy Dy O O Rb Rb O O Dy Dy O O Rb Rb O O Dy Dy O O Rb Rb O O Dy Dy O O Rb Rb O O Dy Dy O O Rb Rb O O Dy Dy O O Rb Rb O O Dy Dy O O Rb Be Te Be Te Be Te Be Te Be Te Be Te Be Te Be Te Be Te Be Te Be Te Be Te Be Te Be Te Be Te Be Te Be Te Be Te Be Te Be Te", "substrate_atoms": 56, "positions_from_the_learned_potential_A": [[-6.93, 4.53, 7.19], [-5.26, 5.75, 8.88], [-1.67, 5.79, 8.86], [-1.74, 0.2, 9.75], [-5.2, 0.3, 9.83], [-6.96, 1.6, 10.53], [-3.44, 1.59, 10.54], [-5.19, 3.78, 10.91], [-1.74, 3.76, 10.86], [-3.46, 6.02, 11.81], [-6.93, 6.04, 11.85], [-6.94, 0.79, 12.66], [-3.46, 0.79, 12.67], [-5.2, 2.04, 13.48], [-1.73, 2.04, 13.49], [-3.47, 4.26, 14.13], [-6.93, 4.26, 14.13], [-1.73, 6.48, 14.8], [-5.2, 6.48, 14.8], [-5.2, 1.21, 15.61], [-1.73, 1.21, 15.61], [-3.47, 2.5, 16.43], [-6.93, 2.5, 16.43], [-1.73, 4.72, 17.1], [-5.2, 4.72, 17.1], [-5.2, 0.39, 17.77], [-1.73, 0.39, 17.77], [-3.47, 1.67, 18.58], [-6.93, 1.67, 18.58], [-1.73, 2.96, 19.4], [-5.2, 2.96, 19.4], [-6.93, 5.18, 20.07], [-3.47, 5.18, 20.07], [-3.47, 0.85, 20.73], [-6.93, 0.85, 20.73], [-1.73, 2.13, 21.55], [-5.2, 2.13, 21.55], [-6.93, 3.41, 22.36], [-3.47, 3.41, 22.36], [-5.2, 5.64, 23.03], [-1.73, 5.64, 23.03], [-1.71, 1.29, 23.69], [-5.22, 1.32, 23.67], [-6.94, 2.56, 24.5], [-3.46, 2.56, 24.52], [-5.17, 3.86, 25.32], [-1.76, 3.8, 25.37], [-3.44, 6.1, 26.64], [-6.95, 6.13, 25.85], [-6.88, 1.74, 26.71], [-3.5, 1.79, 26.66], [-5.25, 3.12, 27.38], [-1.66, 3.03, 27.47], [-3.43, 3.89, 28.69], [-6.97, 4.39, 27.75], [-6.75, 6.54, 29.2], [-7.54, 4.45, 48.19], [-2.73, 3.45, 48.81], [-3.73, 4.19, 46.71], [-6.1, 3.37, 46.63], [-7.22, 4.2, 44.62], [-2.64, 3.37, 44.65], [-3.74, 4.19, 42.64], [-6.1, 3.37, 42.64], [-7.21, 4.19, 40.63], [-2.63, 3.37, 40.63], [-3.74, 4.19, 38.62], [-6.1, 3.37, 38.62], [-7.21, 4.19, 36.61], [-2.63, 3.37, 36.61], [-3.73, 4.19, 34.55], [-6.09, 3.35, 34.63], [-7.25, 4.13, 32.65], [-2.68, 3.42, 32.46], [-3.66, 4.22, 30.11], [-6.13, 3.33, 30.66], [-3.2, 1.17, 48.19], [-5.33, 0.18, 48.81], [-6.33, 0.91, 46.71], [-1.77, 0.1, 46.63], [-2.89, 0.92, 44.62], [-5.24, 0.1, 44.65], [-6.34, 0.92, 42.64], [-1.77, 0.09, 42.64], [-2.87, 0.92, 40.63], [-5.23, 0.09, 40.63], [-6.34, 0.92, 38.62], [-1.77, 0.09, 38.62], [-2.87, 0.92, 36.61], [-5.23, 0.09, 36.61], [-6.36, 0.93, 34.66], [-1.77, 0.1, 34.58], [-2.83, 0.98, 32.54], [-5.19, 0.04, 32.72], [-6.75, 1.21, 31.38], [-1.75, 0.23, 30.44]], "relaxed_positions_A": [[-6.93, 4.53, 7.19], [-5.26, 5.75, 8.88], [-1.67, 5.79, 8.86], [-1.74, 0.2, 9.75], [-5.2, 0.3, 9.83], [-6.96, 1.6, 10.53], [-3.44, 1.59, 10.54], [-5.19, 3.78, 10.91], [-1.74, 3.76, 10.86], [-3.46, 6.02, 11.81], [-6.93, 6.04, 11.85], [-6.94, 0.79, 12.66], [-3.46, 0.79, 12.67], [-5.2, 2.04, 13.48], [-1.73, 2.04, 13.49], [-3.47, 4.26, 14.13], [-6.93, 4.26, 14.13], [-1.73, 6.48, 14.8], [-5.2, 6.48, 14.8], [-5.2, 1.21, 15.61], [-1.73, 1.21, 15.61], [-3.47, 2.5, 16.43], [-6.93, 2.5, 16.43], [-1.73, 4.72, 17.1], [-5.2, 4.72, 17.1], [-5.2, 0.39, 17.77], [-1.73, 0.39, 17.77], [-3.47, 1.67, 18.58], [-6.93, 1.67, 18.58], [-1.73, 2.96, 19.4], [-5.2, 2.96, 19.4], [-6.93, 5.18, 20.07], [-3.47, 5.18, 20.07], [-3.47, 0.85, 20.73], [-6.93, 0.85, 20.73], [-1.73, 2.13, 21.55], [-5.2, 2.13, 21.55], [-6.93, 3.41, 22.36], [-3.47, 3.41, 22.36], [-5.2, 5.64, 23.03], [-1.73, 5.64, 23.03], [-1.71, 1.3, 23.7], [-5.22, 1.33, 23.66], [-6.94, 2.57, 24.48], [-3.45, 2.56, 24.51], [-5.17, 3.87, 25.31], [-1.76, 3.81, 25.36], [-3.44, 6.12, 26.61], [-6.95, 6.14, 25.83], [-6.88, 1.75, 26.71], [-3.5, 1.78, 26.63], [-5.25, 3.13, 27.35], [-1.67, 3.05, 27.44], [-3.44, 3.89, 28.67], [-6.96, 4.41, 27.73], [-6.75, 6.56, 29.15], [-7.53, 4.44, 48.21], [-2.72, 3.45, 48.83], [-3.73, 4.18, 46.73], [-6.1, 3.37, 46.65], [-7.22, 4.19, 44.64], [-2.64, 3.37, 44.67], [-3.74, 4.19, 42.66], [-6.1, 3.36, 42.66], [-7.2, 4.19, 40.65], [-2.63, 3.36, 40.65], [-3.74, 4.19, 38.64], [-6.1, 3.36, 38.64], [-7.2, 4.19, 36.63], [-2.63, 3.36, 36.63], [-3.72, 4.18, 34.57], [-6.09, 3.35, 34.64], [-7.25, 4.12, 32.65], [-2.67, 3.41, 32.48], [-3.67, 4.21, 30.1], [-6.15, 3.32, 30.65], [-3.2, 1.17, 48.21], [-5.32, 0.17, 48.83], [-6.33, 0.9, 46.73], [-1.77, 0.09, 46.65], [-2.88, 0.92, 44.64], [-5.24, 0.09, 44.67], [-6.34, 0.91, 42.66], [-1.76, 0.09, 42.66], [-2.87, 0.91, 40.65], [-5.23, 0.09, 40.65], [-6.34, 0.91, 38.64], [-1.76, 0.09, 38.64], [-2.87, 0.91, 36.63], [-5.23, 0.09, 36.63], [-6.36, 0.92, 34.68], [-1.77, 0.1, 34.6], [-2.83, 0.97, 32.56], [-5.2, 0.03, 32.72], [-6.77, 1.2, 31.4], [-1.76, 0.21, 30.44]], "largest_force_eV_per_A": 0.053}, "notes_on_the_results": {"warnings": ["Alone, the slab of RbDyO₂ has states deep in its gap, as a face that isn't fully reconstructed does. Its bare levels, the dipole and the work may therefore be far from a real surface's, and so may the line-up where the crystals hardly bond.", "The joined cell has rearranged, moving an atom of Rb in RbDyO₂ by 1.6 Å, and another search could end elsewhere."]}, "run_times": ["structure search with the learned potential PET-MAD and D3 (96 atoms): 155 s on 16 vCPUs (AMD EPYC).", "r²SCAN+rVV10 potentials and edges of a bulk crystal in our DFT code, 2 runs (2 to 4 atoms): 4 to 6 s each on 16 vCPUs (AMD EPYC).", "HSE06 band edges of a bulk crystal in our DFT code (4 atoms): 16 s on 16 vCPUs (AMD EPYC).", "HSE06 band edges of a bulk crystal in our DFT code (2 atoms): 6 s on 16 vCPUs (Intel Xeon).", "r²SCAN+rVV10 relaxation of a slab in our DFT code, 3 runs (40 to 96 atoms): 108 to 1,046 s each on 16 vCPUs (Intel Xeon).", "r²SCAN+rVV10 single point of a slab in our DFT code, 3 runs (40 to 96 atoms): 32 to 206 s each on 16 vCPUs (Intel Xeon)."]}